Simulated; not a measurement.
{"series": "Local modes of C on a site of O paired with another defect, in α-Al₂O₃", "what_changes": "the partner, with the pair's charge", "about": "These values are gathered from the members' own records, and the series may have further members that aren't given here. A pair of members is compared in the methods that have both. The methods disagree on it if two put it in opposite orders, each by more than any stated margin, and it's otherwise too close to tell if one is within that margin. Signs are counted likewise. A percentage is null where the mean size is within the margin. Agreement between methods doesn't show that they're right.", "quantities": [{"quantity": "the harmonic wavenumber of the highest local vibrational mode of the defect's light atoms and their neighbours, in cm⁻¹", "methods_and_checks": ["Plane-wave PAW DFT in VASP, by finite displacements, in cells of 64 to 224 sites. Each method relaxes the defect itself, on one fixed lattice. A mode counts as local only outside the host's phonon bands, so a defect with none may still vibrate faster than one whose mode lies in a gap between them. Another method's value is for the mode that is highest in r²SCAN, though it may not be that method's own highest. It's r²SCAN's value times their ratio, which may be from a smaller cell or fewer k-points. A small v is a vacancy. For modes of heavier atoms, r²SCAN passed a check against 45 measured lines in semiconductors, with none in an oxide. It found no mode for one. Its harmonic values of the rest were 2.0% off on average and 9% at worst, and its changes between defects in one host were 8% off, with the right sign in 269 of the 270 that were over 3%. HSE06 was about 2% off, and PBEsol and RPBE 3 to 4% too low."], "members": [{"member": "C_O–v_O(-1)", "note": "In r²SCAN it lies 21% above the host's phonon bands. The light atom with the largest share is C (82%), which is nearest to Al at 1.85 Å and Al at 1.88 Å.", "r²SCAN": 1061.0, "HSE06": 1058.0, "PBEsol": 1037.0, "RPBE": 1051.0}, {"member": "C_O–v_O(0)", "note": "In r²SCAN it lies 21% above the host's phonon bands. The light atom with the largest share is C (82%), which is nearest to Al at 1.86 Å and Al at 1.87 Å.", "r²SCAN": 1063.0, "HSE06": 1061.0, "PBEsol": 1043.0, "RPBE": 1057.0}, {"member": "C_O–C_O(+1)", "note": "In r²SCAN it lies 74% above the host's phonon bands. The light atom with the largest share is C (51%), which is nearest to C at 1.33 Å and Al at 2.02 Å.", "r²SCAN": 1529.0, "HSE06": 1584.0, "PBEsol": 1510.0, "RPBE": 1498.0}, {"member": "C_O–C_O(+2)", "note": "In r²SCAN it lies 112% above the host's phonon bands. The light atom with the largest share is C (50%), which is nearest to C at 1.25 Å and Al at 2.06 Å.", "r²SCAN": 1858.0, "HSE06": 1921.0, "PBEsol": 1800.0, "RPBE": 1795.0}, {"member": "C_O–C_O(-1)", "note": "In r²SCAN it lies 13% above the host's phonon bands. The light atom with the largest share is C (70%), which is nearest to C at 1.62 Å and Al at 1.91 Å.", "r²SCAN": 987.0, "HSE06": 987.0, "PBEsol": 973.0, "RPBE": 981.0}, {"member": "C_O–C_O(-2)", "note": "In r²SCAN it lies 15% above the host's phonon bands. The light atom with the largest share is C (57%), which is nearest to Al at 1.88 Å and C at 1.91 Å.", "r²SCAN": 1005.0, "HSE06": 1004.0, "PBEsol": 991.0, "RPBE": 1003.0}, {"member": "C_O–C_O(0)", "note": "In r²SCAN it lies 35% above the host's phonon bands. The light atom with the largest share is C (51%), which is nearest to C at 1.44 Å and Al at 1.95 Å.", "r²SCAN": 1183.0, "HSE06": 1233.0, "PBEsol": 1203.0, "RPBE": 1186.0}, {"member": "C_O–N_O(+1)", "note": "In r²SCAN it lies 39% above the host's phonon bands. The light atom with the largest share is C (57%), which is nearest to N at 1.38 Å and Al at 2.01 Å. Its spin is undecided.", "r²SCAN": 1220.0, "HSE06": 1280.0, "PBEsol": 1226.0, "RPBE": 1205.0}, {"member": "C_O–N_O(+2)", "note": "In r²SCAN it lies 28% above the host's phonon bands. The light atom with the largest share is C (55%), which is nearest to N at 1.41 Å and O at 1.53 Å.", "r²SCAN": 1120.0, "HSE06": 1150.0, "PBEsol": 1127.0, "RPBE": 1114.0}, {"member": "C_O–N_O(+3)", "note": "In r²SCAN it lies 71% above the host's phonon bands. The light atom with the largest share is C (54%), which is nearest to N at 1.29 Å and O at 1.47 Å.", "r²SCAN": 1501.0, "HSE06": 1537.0, "PBEsol": 1463.0, "RPBE": 1461.0}, {"member": "C_O–N_O(-1)", "note": "In r²SCAN it lies 13% above the host's phonon bands. The light atom with the largest share is C (76%), which is nearest to N at 1.86 Å and Al at 1.89 Å.", "r²SCAN": 992.0, "HSE06": 994.0, "PBEsol": 982.0, "RPBE": 990.0}, {"member": "C_O–N_O(0)", "note": "In r²SCAN it lies 9% above the host's phonon bands. The light atom with the largest share is C (63%), which is nearest to N at 1.56 Å and Al at 1.93 Å.", "r²SCAN": 955.0, "HSE06": 969.0, "PBEsol": 955.0, "RPBE": 954.0}, {"member": "C_O–F_O(-3)", "note": "In r²SCAN it lies 15% above the host's phonon bands. The light atom with the largest share is C (81%), which is nearest to Al at 1.89 Å and Al at 1.91 Å.", "r²SCAN": 1005.0, "HSE06": 1000.0, "PBEsol": 986.0, "RPBE": 1000.0}, {"member": "C_O–Mg_Al(+1)", "note": "In r²SCAN it lies 3% above the host's phonon bands, but so near them that the longest longitudinal optical waves, which the cell lacks, may reach it. The light atom with the largest share is C (58%), which is nearest to O at 1.55 Å and O at 1.59 Å.", "r²SCAN": 907.0, "HSE06": 941.0, "PBEsol": 904.0, "RPBE": 898.0}, {"member": "C_O–Mg_Al(0)", "note": "In r²SCAN it lies 6% above the host's phonon bands. The light atom with the largest share is C (72%), which is nearest to O at 1.61 Å and Al at 1.93 Å.", "r²SCAN": 934.0, "HSE06": 937.0, "PBEsol": 921.0, "RPBE": 930.0}, {"member": "C_O–Si_Al(+1)", "note": "In r²SCAN it lies 8% above the host's phonon bands. The light atom with the largest share is C (68%), which is nearest to Si at 1.83 Å and Al at 1.99 Å.", "r²SCAN": 946.0, "HSE06": 946.0, "PBEsol": 935.0, "RPBE": 945.0}, {"member": "C_O–Si_Al(+2)", "note": "In r²SCAN it lies 6% above the host's phonon bands. The light atom with the largest share is C (68%), which is nearest to O at 1.57 Å and Si at 1.87 Å.", "r²SCAN": 932.0, "HSE06": 943.0, "PBEsol": 924.0, "RPBE": 929.0}, {"member": "C_O–Si_Al(-1)", "note": "In r²SCAN it lies 29% above the host's phonon bands. The light atom with the largest share is C (82%), which is nearest to Si at 1.72 Å and Al at 1.86 Å.", "r²SCAN": 1132.0, "HSE06": 1125.0, "PBEsol": 1115.0, "RPBE": 1130.0}, {"member": "C_O–Si_Al(-3)", "note": "In r²SCAN it lies 28% above the host's phonon bands. The light atom with the largest share is C (76%), which is nearest to Si at 1.70 Å and Al at 1.87 Å.", "r²SCAN": 1126.0, "HSE06": 1127.0, "PBEsol": 1102.0, "RPBE": 1116.0}, {"member": "C_O–Si_Al(0)", "note": "In r²SCAN it lies 15% above the host's phonon bands. The light atom with the largest share is C (78%), which is nearest to Si at 1.79 Å and Al at 1.92 Å.", "r²SCAN": 1007.0, "HSE06": 1003.0, "PBEsol": 996.0, "RPBE": 1009.0}, {"member": "C_O–Ca_Al(+1)", "note": "In r²SCAN it lies 10% above the host's phonon bands. The light atom with the largest share is C (71%), which is nearest to O at 1.50 Å and O at 1.56 Å.", "r²SCAN": 965.0, "HSE06": 955.0, "PBEsol": 952.0, "RPBE": 954.0}, {"member": "C_O–Cu_i(-1)", "note": "In r²SCAN it lies 18% above the host's phonon bands. The light atom with the largest share is C (82%), which is nearest to Al at 1.86 Å and Cu at 1.88 Å.", "r²SCAN": 1033.0, "HSE06": 1029.0, "PBEsol": 1019.0, "RPBE": 1031.0}, {"member": "C_O–Cu_i(0)", "note": "In r²SCAN it lies 10% above the host's phonon bands. The light atom with the largest share is C (78%), which is nearest to Al at 1.89 Å and Cu at 1.90 Å.", "r²SCAN": 967.0, "HSE06": 968.0, "PBEsol": 949.0, "RPBE": 963.0}, {"member": "C_O–Zn_Al(+1)", "note": "In r²SCAN it lies 4% above the host's phonon bands, but so near them that the longest longitudinal optical waves, which the cell lacks, may reach it. The light atom with the largest share is C (52%), which is nearest to O at 1.55 Å and O at 1.57 Å.", "r²SCAN": 908.0, "HSE06": 947.0, "PBEsol": 905.0, "RPBE": 903.0}, {"member": "C_O–Zn_Al(+2)", "note": "In r²SCAN it lies 17% above the host's phonon bands. The light atom with the largest share is C (65%), which is nearest to O at 1.43 Å and O at 1.44 Å.", "r²SCAN": 1024.0, "HSE06": 1086.0, "PBEsol": 1016.0, "RPBE": 1001.0}, {"member": "C_O–Ga_Al(+2)", "note": "In r²SCAN it lies 7% above the host's phonon bands. The light atom with the largest share is C (72%), which is nearest to O at 1.52 Å and O at 1.56 Å.", "r²SCAN": 936.0, "HSE06": 973.0, "PBEsol": 929.0, "RPBE": 925.0}, {"member": "C_O–Ga_Al(+3)", "note": "In r²SCAN it lies 21% above the host's phonon bands. The light atom with the largest share is C (65%), which is nearest to O at 1.41 Å and O at 1.43 Å.", "r²SCAN": 1059.0, "HSE06": 1115.0, "PBEsol": 1048.0, "RPBE": 1034.0}, {"member": "C_O–Ga_Al(-1)", "note": "In r²SCAN it lies 12% above the host's phonon bands. The light atom with the largest share is C (82%), which is nearest to Ga at 1.85 Å and Al at 1.88 Å.", "r²SCAN": 979.0, "HSE06": 974.0, "PBEsol": 962.0, "RPBE": 974.0}, {"member": "C_O–Ga_Al(-2)", "note": "In r²SCAN it lies 15% above the host's phonon bands. The light atom with the largest share is C (83%), which is nearest to Ga at 1.86 Å and Al at 1.88 Å. Its form may be metastable in r²SCAN.", "r²SCAN": 1009.0, "HSE06": 1004.0, "PBEsol": 990.0, "RPBE": 1001.0}, {"member": "C_O–Ga_Al(0)", "note": "In r²SCAN it lies 4% above the host's phonon bands, but so near them that the longest longitudinal optical waves, which the cell lacks, may reach it. The light atom with the largest share is C (75%), which is nearest to Ga at 1.89 Å and Al at 1.93 Å.", "r²SCAN": 912.0, "HSE06": 907.0, "PBEsol": 897.0, "RPBE": 909.0}, {"member": "C_O–Ge_Al(+1)", "note": "In r²SCAN it lies 5% above the host's phonon bands, but so near them that the longest longitudinal optical waves, which the cell lacks, may reach it. The light atom with the largest share is C (83%), which is nearest to Ge at 1.86 Å and Al at 1.97 Å.", "r²SCAN": 923.0, "HSE06": 921.0, "PBEsol": 906.0, "RPBE": 917.0}, {"member": "C_O–Ge_Al(-1)", "note": "In r²SCAN it lies 24% above the host's phonon bands. The light atom with the largest share is C (87%), which is nearest to Ge at 1.77 Å and Al at 1.86 Å.", "r²SCAN": 1086.0, "HSE06": 1082.0, "PBEsol": 1065.0, "RPBE": 1077.0}, {"member": "C_O–Ge_Al(0)", "note": "In r²SCAN it lies 12% above the host's phonon bands. The light atom with the largest share is C (85%), which is nearest to Ge at 1.83 Å and Al at 1.91 Å.", "r²SCAN": 984.0, "HSE06": 982.0, "PBEsol": 967.0, "RPBE": 979.0}, {"member": "C_O–Y_Al(+3)", "note": "In r²SCAN it lies 27% above the host's phonon bands. The light atom with the largest share is C (68%), which is nearest to O at 1.41 Å and O at 1.44 Å.", "r²SCAN": 1116.0, "HSE06": 1166.0, "PBEsol": 1105.0, "RPBE": 1092.0}, {"member": "C_O–Zr_Al(+1)", "note": "In r²SCAN it lies 3% above the host's phonon bands, but so near them that the longest longitudinal optical waves, which the cell lacks, may reach it. The light atom with the largest share is C (53%), which is nearest to O at 1.71 Å and Al at 1.97 Å.", "r²SCAN": 902.0, "HSE06": 906.0, "PBEsol": 894.0, "RPBE": 899.0}, {"member": "C_O–Zr_Al(-1)", "note": "In r²SCAN it lies 19% above the host's phonon bands. The light atom with the largest share is C (84%), which is nearest to Al at 1.86 Å and Al at 1.89 Å.", "r²SCAN": 1046.0, "HSE06": 1049.0, "PBEsol": 1028.0, "RPBE": 1038.0}, {"member": "C_O–La_Al(0)", "note": "In r²SCAN it lies 13% above the host's phonon bands. The light atom with the largest share is C (75%), which is nearest to O at 1.72 Å and Al at 1.90 Å.", "r²SCAN": 991.0, "HSE06": 994.0, "PBEsol": 979.0, "RPBE": 988.0}, {"member": "C_O–Hf_Al(+1)", "note": "In r²SCAN it lies 5% above the host's phonon bands, but so near them that the longest longitudinal optical waves, which the cell lacks, may reach it. The light atom with the largest share is C (64%), which is nearest to O at 1.75 Å and Al at 1.95 Å.", "r²SCAN": 917.0, "HSE06": 920.0, "PBEsol": 909.0, "RPBE": 916.0}, {"member": "C_O–Hf_Al(-1)", "note": "In r²SCAN it lies 21% above the host's phonon bands. The light atom with the largest share is C (85%), which is nearest to Al at 1.85 Å and Al at 1.87 Å.", "r²SCAN": 1061.0, "HSE06": 1061.0, "PBEsol": 1040.0, "RPBE": 1051.0}, {"member": "C_O–Hf_Al(0)", "note": "In r²SCAN it lies 8% above the host's phonon bands. The light atom with the largest share is C (76%), which is nearest to Al at 1.91 Å and Al at 1.93 Å.", "r²SCAN": 951.0, "HSE06": 949.0, "PBEsol": 934.0, "RPBE": 948.0}], "agreement": {"margin": 10.0, "all methods": {"on_each_member's_sign": {"agree": 40, "disagree": 0}, "on_each_pair's_order": {"agree": 681, "disagree": 21, "too_close_to_tell": 78}}, "HSE06 against r²SCAN": {"on_each_member's_sign": {"agree": 40, "disagree": 0}, "on_each_pair's_order": {"agree": 692, "disagree": 11, "too_close_to_tell": 77}, "mean_difference": 13.9, "mean_absolute_difference_as_percent_of_the_mean_size": 1.6, "mean_absolute_difference_in_changes_between_members_as_percent_of_their_mean_size": 14.7}, "PBEsol against r²SCAN": {"on_each_member's_sign": {"agree": 40, "disagree": 0}, "on_each_pair's_order": {"agree": 719, "disagree": 1, "too_close_to_tell": 60}, "mean_difference": -13.6, "mean_absolute_difference_as_percent_of_the_mean_size": 1.4, "mean_absolute_difference_in_changes_between_members_as_percent_of_their_mean_size": 7.2}, "RPBE against r²SCAN": {"on_each_member's_sign": {"agree": 40, "disagree": 0}, "on_each_pair's_order": {"agree": 721, "disagree": 0, "too_close_to_tell": 59}, "mean_difference": -9.5, "mean_absolute_difference_as_percent_of_the_mean_size": 0.9, "mean_absolute_difference_in_changes_between_members_as_percent_of_their_mean_size": 6.7}}}]}